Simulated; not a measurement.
{"material": "P6₃/mcm Zr₅Si₃(10-11) on R-3m RbHoSe₂(10-14)", "family": "metals on semiconductors and insulators", "design": {"substrate": "RbHoSe2", "film": "Zr5Si3", "fit": 1}, "method": "One abrupt interface between two stoichiometric slabs in vacuum, at 0 K, with the film strained to the substrate. Indices are on the axes of each space group's standard setting. Each crystal was relaxed beforehand in r²SCAN+rVV10 in VASP. The learned potential PET-MAD ranked its faces and endings, and with D3 chose the arrangement, and but for magnetic metals and some other magnets set the film's thinning and inner displacements and each slab's far face, which DFT holds as they are. r²SCAN+rVV10 in our DFT code (PAW, 480 eV, dipole correction) relaxed up to 6 Å on each side of the interface, and the same atoms of each slab alone, for up to three pairs of endings. The values are those of the pair with the highest work of separation less the cost of its two cuts, which is the potential's less what the bare slabs gain in DFT. Band edges are those of the unstrained bulk crystals in HSE06, plus any spin–orbit shift from r²SCAN in VASP, lined up by the atoms' potentials in each slab's middle, and followed to the interface along any field there.", "check_against_measurements": {"summary": "The barriers were compared with published measurements on 249 pairs, whatever face was measured and with a pair's two barriers related by its measured gap, and were 0.45 eV off for electrons and 0.53 for holes (root mean square), with the largest misses on wide gaps. Their differences between two substrates under one metal beat predicting none, though for electrons only narrowly without the gaps of over 5 eV, but those between two metals on one substrate didn't: they were 0.44 eV off against 0.38, though 70% of those measured at 0.2 eV or more had the right sign. The works were compared with those of 62 pairs, mostly from liquid drops on ceramics or glass and then raised by 28% (the median by which the solid metals' calculated surface energies exceed their liquids' measured surface tensions), and were 0.76 J/m² too high on average, most of all on nitrides, SiC and diamond, and their differences were worse than predicting none (1.04 against 0.54 J/m²). The dipole is unchecked. Where two metals' barriers were calculated to differ by 0.65 eV or more, the measured difference was typically a third of that, so a ranking of metals is the calculation's, and may not hold in real contacts. The 25 electron barriers that were calculated at 0.6 eV or less, with 1.5 eV or more for holes, were 0.5 eV too low on average. About a fifth of the library was added after this comparison: most of its magnets, ordered alloys and semimetals, every crystal of over 24 atoms, and those with Pr, Nd or a noble gas. Eleven electron barriers with those metals, seven of them Cr's, were then 0.77 eV off, or 0.43 without Cr on BN, which was 2.2 eV too low. Three more were stopped unfinished.", "properties": {"electron barrier": {"bar": "missed, with an error in a change of substrate of 0.63 eV, against a bar of 0.40 and 1.31 for predicting no change", "least_change_taken_as_resolved": "0.65 eV"}, "hole barrier": {"bar": "missed, with an error in a change of substrate of 0.80 eV, against a bar of 0.40 and 1.71 for predicting no change", "least_change_taken_as_resolved": "0.8 eV"}}, "failed": {"a barrier's change between two metals on one substrate": "an error of 0.44 eV, against a bar of 0.40 and 0.38 for predicting no change", "work of separation": "an error in a change of 1.04 J/m², against a bar of 0.45 and 0.54 for predicting no change"}}, "known_limit": "Against measurements of liquid metals on crystals with a gap, this method's works of separation did worse than predicting no change. They are those of ideal, clean faces, and can be many times the measured ones, above all on diamond, SiC and nitrides. Where our DFT code holds a lanthanide's 4f shell in the core, it uses pslibrary's PAW files with an added f projector. That projector was set by agreement with VASP, so a repeat in VASP isn't wholly independent.", "warnings": ["The 4f electrons of Ho are held in the core, as for a trivalent atom, by pslibrary's PAW files with an added f projector that was set by agreement with VASP.", "Nothing tests how far the two crystals would react in time, or whether this interface could be grown. Other faces, endings or oxygen contents can give very different values."], "caution": "Some of these results are doubtful; see the notes after them.", "substrate": {"formula": "RbHoSe2", "space_group": "R-3m", "lattice_lengths_A": [4.176, 4.176, 23.696], "face": "(10-14)", "cells_in_the_ending": 1, "outer_planes_before_relaxing": "RbHoSe, Se at 0.4 Å", "on_the_relaxed_bare_face": "each element's outermost atom lies at a depth of 0.0 Å for Rb, 0.0 Å for Se and 0.5 Å for Ho", "hse06_gap_eV": 2.56, "r2scan_rvv10_gap_without_spin_orbit_coupling_eV": 2.26, "spin_orbit_coupling_included": true, "bare_ionisation_energy_eV": 4.82, "bare_electron_affinity_eV": 2.25}, "film": {"formula": "Zr5Si3", "space_group": "P6_3/mcm", "lattice_lengths_A": [7.985, 7.985, 5.552], "face": "(10-11)", "cells_in_the_ending": 1, "outer_planes_before_relaxing": "Zr₂, ZrSi at 0.7 Å, ZrSi at 1.1 Å, ZrSi at 1.5 Å", "on_the_relaxed_bare_face": "each element's outermost atom lies at a depth of 0.0 Å for Zr and 0.4 Å for Si", "note": "The lattice lengths are the unstrained crystal's, and the bare levels the strained film's.", "bare_work_function_eV": 3.49}, "fit": "1 cell of Zr₅Si₃(10-11) on 2 of RbHoSe₂(10-14), with [1-210] along [1-210], in 77.3 Å² and 96 atoms; the film is strained by +4.6% and +4.3% in the plane and −2.8% along its normal", "values": {"electron_barrier_eV": 0.52, "hole_barrier_eV": 2.05, "work_of_separation_J_per_m2": 1.37, "shortest_distance_across_A": 2.67, "interface_dipole_eV": 0.72}, "standard_errors": {}, "definitions": {"electron_barrier_eV": "The substrate's conduction edge less the Fermi level.", "hole_barrier_eV": "The Fermi level less the substrate's valence edge.", "work_of_separation_J_per_m2": "The energy to part the interface into two relaxed slabs, with the film still strained.", "shortest_distance_across_A": "The shortest distance between an atom of the substrate and one of the film.", "interface_dipole_eV": "How far joining raises the film's levels against the substrate's, from where a common vacuum level puts them."}, "search": ["the learned potential PET-MAD, with D3's dispersion, relaxed 48 placings of 3 pairs of endings, and has a work of separation of 1.50 J/m² for this one", "RbHoSe₂ ends, before relaxing and in one cell of its face, in RbHoSe, Se at 0.4 Å", "Zr₅Si₃ ends, before relaxing and in one cell of its face, in Zr₂, ZrSi at 0.7 Å, ZrSi at 1.1 Å, ZrSi at 1.5 Å", "the potential has no spin, and was given Y in place of Ho"], "other_endings": ["in the same DFT with Zr₅Si₃ ending in Zr, ZrSi at 0.6 Å, ZrSi at 1.1 Å, ZrSi at 1.5 Å (the cut goes through a plane of Zr₂, and leaves it partly filled, with Zr), which ranks 0.08 J/m² behind: electron barrier 0.58 eV, hole barrier 1.98 eV, dipole +0.69 eV and work of separation 1.30 J/m², with a bare work function of 3.52 eV for Zr₅Si₃ and Zr–Se nearest across (its joined cell's furthest atom, of Se, moved 1.36 Å; less sure, for a rearranged joined cell)", "in the same DFT with Zr₅Si₃ ending in ZrSi, ZrSi at 0.5 Å, ZrSi at 0.9 Å, Zr₂ at 1.6 Å, which ranks 0.36 J/m² behind: electron barrier 0.45 eV, hole barrier 2.11 eV, dipole +0.83 eV and work of separation 1.01 J/m², with a bare work function of 3.54 eV for Zr₅Si₃ and Zr–Se nearest across (its joined cell's furthest atom, of Se, moved 0.74 Å)"], "bonding": "shortest distance across 2.67 Å (Zr–Se, the film's atom first); contacts within 1.17 times their covalent radii and 0.7 Å of both atoms' shortest: Zr–Se 9.1 per nm² at 2.67–3.04 Å, Si–Ho 2.6 per nm² at 3.04–3.05 Å, Zr–Ho 2.6 per nm² at 3.25–3.41 Å, Zr–Rb 2.6 per nm² at 3.39–4.13 Å, Si–Rb 1.3 per nm² at 3.74 Å", "structure": {"cell_A": [[-8.352, 0.0, 0.0], [-4.176, -9.254, 0.0], [0.0, 0.0, 43.2]], "symbols": "Se Rb Ho Se Se Rb Ho Se Se Rb Ho Se Se Rb Ho Se Se Rb Ho Se Se Rb Ho Se Se Rb Ho Se Se Rb Ho Se Se Rb Ho Se Se Rb Ho Se Se Rb Ho Se Se Rb Ho Se Si Zr Zr Si Zr Si Zr Zr Si Zr Zr Si Zr Si Zr Zr Si Zr Zr Si Zr Si Zr Zr Si Zr Zr Si Zr Si Zr Zr Si Zr Zr Si Zr Si Zr Zr Si Zr Zr Si Zr Si Zr Zr", "substrate_atoms": 48, "positions_from_the_learned_potential_A": [[-4.17, -6.79, 6.81], [-6.26, -0.28, 6.8], [-6.27, -4.97, 7.3], [-8.35, -2.97, 7.26], [-6.27, -4.9, 10.06], [-8.35, -7.6, 10.13], [-8.35, -2.89, 10.15], [-6.27, -0.97, 10.35], [-4.18, -2.98, 13.06], [-6.26, -5.65, 13.28], [-6.26, -1.03, 13.28], [-8.35, -8.33, 13.5], [-6.26, -1.09, 16.14], [-8.35, -3.77, 16.36], [-8.35, -8.4, 16.36], [-6.26, -6.44, 16.58], [-4.18, -8.44, 19.27], [-6.3, -1.91, 19.44], [-6.3, -6.47, 19.4], [-8.37, -4.53, 19.82], [-6.33, -6.73, 22.21], [-4.34, -0.13, 22.43], [-4.18, -4.86, 22.54], [-6.45, -2.73, 22.77], [-8.35, -6.79, 6.81], [-2.08, -0.28, 6.8], [-10.44, -4.97, 7.3], [-4.18, -2.97, 7.26], [-10.44, -4.9, 10.06], [-4.18, -7.6, 10.13], [-4.18, -2.89, 10.15], [-2.09, -0.97, 10.35], [-8.35, -2.98, 13.06], [-10.44, -5.65, 13.28], [-2.09, -1.03, 13.28], [-4.18, -8.33, 13.5], [-2.09, -1.09, 16.14], [-4.18, -3.77, 16.36], [-4.18, -8.4, 16.36], [-10.44, -6.44, 16.58], [-8.35, -8.49, 19.24], [-2.04, -1.85, 19.53], [-10.4, -6.48, 19.47], [-4.16, -4.51, 19.71], [-10.34, -6.64, 22.41], [-12.42, -9.07, 22.57], [-8.33, -4.78, 22.95], [-2.54, -2.75, 23.95], [-7.12, -4.49, 36.1], [-5.13, -7.32, 36.4], [-2.97, -0.41, 35.88], [-8.57, -0.71, 36.11], [-9.58, -3.48, 35.86], [-10.96, -5.89, 35.55], [-8.36, -6.63, 34.93], [-6.34, -2.02, 35.03], [-3.59, -2.65, 34.45], [-5.12, -5.22, 34.46], [-11.55, -8.06, 34.04], [-6.12, -7.95, 33.97], [-1.05, -1.58, 33.63], [-7.78, -4.07, 33.66], [-10.44, -4.74, 32.96], [-4.13, -0.17, 32.95], [-6.83, -0.94, 32.4], [-5.21, -3.4, 32.29], [-7.22, -6.17, 31.9], [-4.25, -6.19, 31.94], [-5.2, -8.95, 31.56], [-2.65, -2.16, 31.42], [-8.32, -2.9, 30.85], [-10.44, -7.62, 30.88], [-7.75, -8.36, 30.3], [-5.21, -1.57, 30.16], [-3.17, -4.35, 29.8], [-6.19, -4.35, 29.86], [-5.2, -7.12, 29.48], [-7.74, -0.33, 29.34], [-2.06, -1.08, 28.72], [-8.34, -5.74, 28.69], [-10.99, -6.48, 28.1], [-9.38, -8.9, 28.07], [-7.18, -2.5, 27.72], [-4.23, -2.49, 27.68], [-5.24, -5.23, 27.45], [-6.88, -7.8, 27.32], [-4.15, -8.51, 26.69], [-2.16, -4.02, 26.58], [-7.79, -4.65, 25.95], [-9.42, -7.06, 25.68], [-3.17, -0.68, 25.75], [-6.07, -0.62, 25.67], [-5.28, -3.36, 25.21], [-3.74, -5.98, 25.32], [-6.24, -6.74, 24.87], [-8.33, -2.06, 24.99]], "relaxed_positions_A": [[-4.17, -6.79, 6.81], [-6.26, -0.28, 6.8], [-6.27, -4.97, 7.3], [-8.35, -2.97, 7.26], [-6.27, -4.9, 10.06], [-8.35, -7.6, 10.13], [-8.35, -2.89, 10.15], [-6.27, -0.97, 10.35], [-4.18, -2.98, 13.06], [-6.26, -5.65, 13.28], [-6.26, -1.03, 13.28], [-8.35, -8.33, 13.5], [-6.26, -1.09, 16.14], [-8.35, -3.77, 16.36], [-8.35, -8.4, 16.36], [-6.26, -6.44, 16.58], [-4.19, -8.42, 19.23], [-6.31, -1.88, 19.44], [-6.3, -6.46, 19.39], [-8.37, -4.52, 19.8], [-6.33, -6.7, 22.2], [-4.32, -0.09, 22.42], [-4.2, -4.86, 22.49], [-6.45, -2.77, 22.74], [-8.35, -6.79, 6.81], [-2.08, -0.28, 6.8], [-10.44, -4.97, 7.3], [-4.18, -2.97, 7.26], [-10.44, -4.9, 10.06], [-4.18, -7.6, 10.13], [-4.18, -2.89, 10.15], [-2.09, -0.97, 10.35], [-8.35, -2.98, 13.06], [-10.44, -5.65, 13.28], [-2.09, -1.03, 13.28], [-4.18, -8.33, 13.5], [-2.09, -1.09, 16.14], [-4.18, -3.77, 16.36], [-4.18, -8.4, 16.36], [-10.44, -6.44, 16.58], [-8.36, -8.45, 19.2], [-2.06, -1.84, 19.52], [-10.4, -6.46, 19.44], [-4.18, -4.52, 19.68], [-10.37, -6.6, 22.28], [-12.4, -9.07, 22.54], [-8.34, -4.8, 22.95], [-2.57, -2.78, 23.97], [-7.1, -4.53, 36.14], [-5.12, -7.36, 36.44], [-2.95, -0.44, 35.93], [-8.56, -0.74, 36.15], [-9.56, -3.52, 35.91], [-10.95, -5.92, 35.59], [-8.35, -6.66, 34.98], [-6.33, -2.05, 35.08], [-3.58, -2.68, 34.5], [-5.11, -5.25, 34.5], [-11.53, -8.09, 34.08], [-6.11, -7.98, 34.01], [-1.03, -1.61, 33.68], [-7.76, -4.11, 33.71], [-10.42, -4.77, 33.0], [-4.11, -0.21, 32.99], [-6.82, -0.97, 32.44], [-5.2, -3.43, 32.34], [-7.2, -6.2, 31.94], [-4.23, -6.22, 31.98], [-5.18, -8.98, 31.6], [-2.63, -2.2, 31.46], [-8.3, -2.93, 30.89], [-10.42, -7.65, 30.92], [-7.74, -8.39, 30.34], [-5.19, -1.6, 30.21], [-3.2, -4.36, 29.82], [-6.18, -4.37, 29.88], [-5.18, -7.15, 29.5], [-7.73, -0.35, 29.38], [-2.04, -1.13, 28.75], [-8.32, -5.78, 28.71], [-10.99, -6.51, 28.14], [-9.37, -8.93, 28.11], [-7.15, -2.51, 27.74], [-4.24, -2.51, 27.7], [-5.25, -5.27, 27.45], [-6.85, -7.84, 27.34], [-4.14, -8.54, 26.7], [-2.16, -4.03, 26.59], [-7.76, -4.66, 25.94], [-9.4, -7.1, 25.77], [-3.18, -0.71, 25.75], [-6.06, -0.64, 25.68], [-5.27, -3.39, 25.19], [-3.72, -5.96, 25.29], [-6.24, -6.78, 24.87], [-8.34, -2.1, 25.03]], "largest_force_eV_per_A": 0.025}, "notes_on_the_results": {"warnings": ["The joined cell has rearranged, moving an atom of Se in RbHoSe₂ by 1.3 Å, and another search could end elsewhere."]}, "run_times": ["structure search with the learned potential PET-MAD and D3 (96 atoms): 251 s on 16 vCPUs (AMD EPYC).", "r²SCAN+rVV10 potentials and edges of a bulk crystal in our DFT code (4 atoms): 6 s on 16 vCPUs (AMD EPYC).", "HSE06 band edges of a bulk crystal in our DFT code (4 atoms): 20 s on 16 vCPUs (AMD EPYC).", "r²SCAN+rVV10 relaxation of a slab in our DFT code, 7 runs (48 to 96 atoms): 47 to 172 s each on 16 vCPUs (AMD EPYC, Intel Xeon).", "r²SCAN+rVV10 single point of a slab in our DFT code, 7 runs (48 to 96 atoms): 37 to 257 s each on 16 vCPUs (AMD EPYC, Intel Xeon)."]}